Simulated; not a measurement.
{"property": "how strain changes a point defect's energies", "host": "diamond", "formula": "C", "defect": "Mg on a site of C paired with O on a site of C", "symbol": "Mg_C–O_C", "method": "Plane-wave PAW DFT, in a supercell of 256 sites with one k-point away from Γ, Gaussian smearing of 0.01 eV and no symmetry, at 0 K and without vibrations, dispersion or spin–orbit coupling. Each charge starts from its own lowest site, structure and spin, which a search of many sites, rebonded shapes and random moves had found in r²SCAN and HSE06, without strain and with an older build. Other low shapes or spins were tried again here, and any that came lower was taken. HSE06 relaxed the atoms to 0.005 eV/Å without strain, and to 0.01 at each strain of the series. DD-r²SCAN and r²SCAN each moved the atoms again, without strain. Each method has its own lattice and elastic constants, and its cutoff's middle is 510 eV in HSE06, 570 eV in DD-r²SCAN and 570 eV in r²SCAN. DD-r²SCAN is a dielectric-dependent global hybrid on r²SCAN, whose 17.3% of exact exchange is the inverse of r²SCAN's optical permittivity. G₀W₀ gives only the slope of the host's gap, on r²SCAN's orbitals and lattice and among 6×6×6 k-points. Each relaxed cell was searched for lower electronic states, with an open shell's net spin held. A strained one starts from the unstrained structure and magnetic order, so another form may come lower under strain. Dipoles come from the stress less the perfect supercell's, averaged over the defect's own symmetry. Charged formation energies have Kumagai and Oba's correction, with r²SCAN's static permittivity and its slope in the strain. Their dipoles take the band edge's own slope, in place of the program's estimated offset.", "known_error": "Against measurements, and as a share of their mean size, HSE06 missed the volumes of 12 dopants in Si, Ge, GaAs and diamond by 20% on average, the pressure shifts of 16 levels in Si, Ge, GaAs and InP by 19%, and the traceless dipoles of 6 defects in Si and diamond by 26%, with every clear sign right. Most of those levels' shifts are largely the band's own. No other host was checked, and so no oxide or nitride.", "definitions": "Strain and stress are positive in tension. The conventional cell's a lies along x and its b in the plane of x and y, and tensors are listed as xx, yy, zz, yz, xz and xy. The elastic dipole is minus the formation energy's slope in the strain, with the atoms' chemical potentials fixed. The relaxation volume is that energy's slope in the pressure, where 1 Å³ is 6.24 meV/GPa. It's the crystal's change of volume at a fixed number of sites. An atom's listed neighbours are only its nearest, and may leave out bonds that are over about a tenth longer. A charged defect's values depend on where its electrons go, and have the Fermi level tied to the valence band's top unless they name the conduction band. Where a strain splits either edge, dipoles and slopes take its mean, while the series takes the highest valence state and the lowest conduction one. Under biaxial strain the crystal is a film on the named plane with a free face, and under uniaxial stress a bar along the named direction with free sides, both by linear elasticity. Slopes are for the printed orientation under each equivalent plane or direction. The series takes at each sign the one that lowers the energy most, as if the defect could turn. Each charge is oriented and turned by itself, so the difference of two charges' printed slopes needn't be a level's.", "notes": ["At the charge 0: Another spin lay close in the search, so the spin is uncertain.", "By the search it can also take the charge +1 and +2, at which it wasn't strained.", "At a biaxial strain of +1% in HSE06, the charge 0 may have changed its form, as its spin moved and its energy is 33 meV lower than the stresses account for.", "At a biaxial strain of +2% in HSE06, the charge 0 may have changed its form, as its spin moved.", "At a uniaxial strain of +1% in HSE06, the charge 0 may have changed its form, as its spin moved and its energy is 43 meV lower than the stresses account for."], "host_crystal": {"space_group": "Fd-3m", "a_b_c_Å": {"HSE06": [3.546, 3.546, 3.546], "DD-r²SCAN": [3.546, 3.546, 3.546], "r²SCAN": [3.56, 3.56, 3.56]}, "volume_per_atom_Å3": {"HSE06": 5.57, "DD-r²SCAN": 5.57, "r²SCAN": 5.64}, "bulk_modulus_GPa": {"HSE06": 470, "DD-r²SCAN": 471, "r²SCAN": 451}, "elastic_constants_in_HSE06_GPa": {"C11": 1138, "C12": 137, "C44": 609}, "band_gap_eV": {"HSE06": 5.33, "DD-r²SCAN": 5.62, "r²SCAN": 4.36}, "gap_under_pressure_meV_per_GPa": {"HSE06": 5.3, "DD-r²SCAN": 5.5, "r²SCAN": 5.2, "G₀W₀": 6.2}, "dipole_to_add_per_unit_charge_for_the_conduction_band_in_HSE06_eV": [2.5, 2.5, 2.5, 0.0, 0.0, 0.0]}, "states": [{"charge": 0, "net_spin_μB": 2, "structure_in_HSE06": {"point_group_within_0.04_Å": "m", "in_words": "One Mg has 1 O at 1.72 Å, 2 C at 1.83 Å and 1 C at 2.02 Å, and lies 0.34 Å from a site of C, which in the perfect crystal has 4 neighbours at a mean 1.53 Å. One O has 2 C at 1.41 Å and 1 Mg at 1.72 Å, and lies 0.48 Å from a site of C, which in the perfect crystal has 4 neighbours at a mean 1.53 Å. The largest moments, in μB, are 0.51 on C, 0.36 on C, 0.11 on O and 0.10 on C.", "nearest_atoms_Å": ["Mg -0.35 0.70 -0.35", "O 0.35 -0.70 0.35", "C -0.61 -1.27 1.21", "C 1.21 -1.27 -0.61", "C 0.45 1.70 -1.66", "C -1.66 1.70 0.45", "C -1.58 -0.33 -1.58", "C 1.33 0.85 1.33"]}, "Bader_charges_and_volumes_in_HSE06": "Mg +1.63 e and 3.9 Å³; O -1.26 e and 7.4 Å³", "elastic_dipole_eV": {"HSE06": [29.8, 45.6, 29.8, 2.3, -4.1, 2.3], "DD-r²SCAN": [29.8, 46.2, 29.8, 2.1, -4.4, 2.1], "r²SCAN": [29.2, 44.9, 29.2, 2.5, -4.1, 2.5]}, "relaxation_volume_Å3": {"HSE06": 11.9, "DD-r²SCAN": 12.0, "r²SCAN": 12.2}, "slopes_of_the_formation_energy": {"meV_per_%_of_biaxial_strain": {"(0 0 1), (1 0 0)": {"HSE06": -683, "DD-r²SCAN": -695, "r²SCAN": -678}, "(0 1 0)": {"HSE06": -486, "DD-r²SCAN": -494, "r²SCAN": -487}}, "meV_per_%_of_strain_under_uniaxial_stress": {"[1 1 0], [0 1 1]": {"HSE06": -361, "DD-r²SCAN": -365, "r²SCAN": -360}, "[1 -1 0], [0 1 -1]": {"HSE06": -315, "DD-r²SCAN": -322, "r²SCAN": -309}, "[1 0 -1]": {"HSE06": -282, "DD-r²SCAN": -289, "r²SCAN": -282}, "[1 0 1]": {"HSE06": -199, "DD-r²SCAN": -200, "r²SCAN": -199}}}}, {"charge": -1, "net_spin_μB": 1, "structure_in_HSE06": {"point_group_within_0.04_Å": "m", "in_words": "One Mg has 1 O at 1.74 Å and 3 C at 1.83 to 1.89 Å, and lies 0.20 Å from a site of C, which in the perfect crystal has 4 neighbours at a mean 1.53 Å. One O has 2 C at 1.41 Å and 1 Mg at 1.74 Å, and lies 0.46 Å from a site of C, which in the perfect crystal has 4 neighbours at a mean 1.53 Å. The largest moments, in μB, are 0.51 on C and 0.10 on O.", "nearest_atoms_Å": ["Mg -0.41 0.66 -0.41", "O 0.41 -0.66 0.41", "C -0.57 -1.24 1.24", "C 1.24 -1.24 -0.57", "C 0.50 1.72 -1.58", "C -1.58 1.72 0.50", "C -1.54 -0.35 -1.54", "C 1.37 0.88 1.37"]}, "Bader_charges_and_volumes_in_HSE06": "Mg +1.63 e and 3.8 Å³; O -1.24 e and 7.5 Å³", "elastic_dipole_eV": {"HSE06": [29.3, 48.8, 29.3, 7.2, -1.3, 7.2], "DD-r²SCAN": [29.4, 49.4, 29.4, 7.3, -1.4, 7.3], "r²SCAN": [28.8, 48.1, 28.8, 7.2, -1.5, 7.2]}, "relaxation_volume_Å3": {"HSE06": 12.2, "DD-r²SCAN": 12.3, "r²SCAN": 12.5}, "relaxation_volume_with_the_Fermi_level_at_the_conduction_band_Å3": {"HSE06": 11.4, "DD-r²SCAN": 11.4, "r²SCAN": 11.7}, "slopes_of_the_formation_energy": {"meV_per_%_of_biaxial_strain": {"(0 0 1), (1 0 0)": {"HSE06": -711, "DD-r²SCAN": -723, "r²SCAN": -707}, "(0 1 0)": {"HSE06": -470, "DD-r²SCAN": -479, "r²SCAN": -472}}, "meV_per_%_of_strain_under_uniaxial_stress": {"[1 1 0], [0 1 1]": {"HSE06": -425, "DD-r²SCAN": -432, "r²SCAN": -422}, "[1 -1 0], [0 1 -1]": {"HSE06": -279, "DD-r²SCAN": -284, "r²SCAN": -276}, "[1 0 -1]": {"HSE06": -246, "DD-r²SCAN": -252, "r²SCAN": -248}, "[1 0 1]": {"HSE06": -219, "DD-r²SCAN": -222, "r²SCAN": -218}}}}, {"charge": -2, "net_spin_μB": 0, "structure_in_HSE06": {"point_group_within_0.04_Å": "m", "in_words": "One Mg has 1 O at 1.72 Å, 2 C at 1.84 Å, 1 C at 2.01 Å and 1 C at 2.22 Å, and lies 0.42 Å from a site of C, which in the perfect crystal has 4 neighbours at a mean 1.53 Å. One O has 2 C at 1.36 Å and 1 Mg at 1.72 Å, and lies 0.61 Å from a site of C, which in the perfect crystal has 4 neighbours at a mean 1.53 Å.", "nearest_atoms_Å": ["Mg -0.29 0.75 -0.29", "O 0.29 -0.75 0.29", "C -0.61 -1.23 1.20", "C 1.20 -1.23 -0.61", "C 0.46 1.79 -1.62", "C -1.62 1.79 0.46", "C -1.52 -0.24 -1.52", "C 1.27 0.93 1.27"]}, "Bader_charges_and_volumes_in_HSE06": "Mg +1.64 e and 3.7 Å³; O -1.34 e and 7.2 Å³", "elastic_dipole_eV": {"HSE06": [25.7, 57.3, 25.7, 8.4, -3.8, 8.4], "DD-r²SCAN": [25.6, 58.1, 25.6, 8.5, -3.9, 8.5], "r²SCAN": [25.1, 56.8, 25.1, 8.3, -3.9, 8.3]}, "relaxation_volume_Å3": {"HSE06": 12.3, "DD-r²SCAN": 12.4, "r²SCAN": 12.7}, "relaxation_volume_with_the_Fermi_level_at_the_conduction_band_Å3": {"HSE06": 10.6, "DD-r²SCAN": 10.7, "r²SCAN": 11.0}, "slopes_of_the_formation_energy": {"meV_per_%_of_biaxial_strain": {"(0 0 1), (1 0 0)": {"HSE06": -769, "DD-r²SCAN": -781, "r²SCAN": -765}, "(0 1 0)": {"HSE06": -376, "DD-r²SCAN": -384, "r²SCAN": -379}}, "meV_per_%_of_strain_under_uniaxial_stress": {"[1 1 0], [0 1 1]": {"HSE06": -465, "DD-r²SCAN": -472, "r²SCAN": -461}, "[1 -1 0], [0 1 -1]": {"HSE06": -296, "DD-r²SCAN": -301, "r²SCAN": -294}, "[1 0 -1]": {"HSE06": -224, "DD-r²SCAN": -230, "r²SCAN": -226}, "[1 0 1]": {"HSE06": -148, "DD-r²SCAN": -151, "r²SCAN": -148}}}}], "levels": [{"transition": "(0/-1)", "above_the_valence_band_eV": {"HSE06": 2.18, "DD-r²SCAN": 2.31, "r²SCAN": 1.78}, "growth_of_its_distance_from_the_valence_band_meV_per_GPa": {"HSE06": 2, "DD-r²SCAN": 2, "r²SCAN": 2}, "growth_of_its_distance_from_the_conduction_band_meV_per_GPa": {"HSE06": 4, "DD-r²SCAN": 4, "r²SCAN": 3}}, {"transition": "(-1/-2)", "above_the_valence_band_eV": {"HSE06": 3.96, "DD-r²SCAN": 4.15, "r²SCAN": 3.45}, "growth_of_its_distance_from_the_valence_band_meV_per_GPa": {"HSE06": 1, "DD-r²SCAN": 1, "r²SCAN": 1}, "growth_of_its_distance_from_the_conduction_band_meV_per_GPa": {"HSE06": 4, "DD-r²SCAN": 5, "r²SCAN": 4}}], "agreement_of_the_methods": "Each of the defect's volumes and slopes has 3 methods. Of the 24 that aren't close to zero, they agree on every sign, and their range is a median 2% of the largest size.", "series_in_HSE06": {"hydrostatic_pressure": {"volume_change_%": [-1.5, 0.0, 1.5], "pressure_GPa": [7.27, 0.0, -6.85], "band_gap_eV": [5.366, 5.328, 5.291], "charge_0": {"change_in_formation_energy_meV": [529, 0, -523], "mean_distance_from_Mg_to_its_1_nearest_O_Å": [1.709, 1.717, 1.725], "mean_distance_from_O_to_its_2_nearest_C_Å": [1.405, 1.411, 1.417]}, "charge_-1": {"change_in_formation_energy_meV": [541, 0, -534], "mean_distance_from_Mg_to_its_1_nearest_O_Å": [1.734, 1.743, 1.752], "mean_distance_from_O_to_its_2_nearest_C_Å": [1.407, 1.413, 1.419]}, "charge_-2": {"change_in_formation_energy_meV": [548, 0, -542], "mean_distance_from_Mg_to_its_1_nearest_O_Å": [1.707, 1.715, 1.723], "mean_distance_from_O_to_its_2_nearest_C_Å": [1.359, 1.364, 1.37]}, "(0/-1)_above_the_valence_band_eV": [2.196, 2.184, 2.172], "(-1/-2)_above_the_valence_band_eV": [3.966, 3.959, 3.952]}, "biaxial_strain_on_(0 0 1)_unless_another_is_named": {"strain_%": [-2.0, -1.0, 0.0, 1.0, 2.0], "stress_GPa": [-26.73, -12.88, 0.0, 11.97, 23.08], "volume_change_per_unit_strain": 1.76, "band_gap_eV": [5.069, 5.2, 5.328, 4.952, 4.591], "rise_of_the_valence_top_beyond_its_mean_slope_meV": [146, 69, 0, 130, 254], "what_spin–orbit_coupling_would_add_to_that_rise_meV": [0, 0, 0, -5, -5], "charge_0": {"plane": ["(0 1 0)", "(0 1 0)", null, "(0 0 1)", "(0 0 1)"], "change_in_formation_energy_meV": [927, 475, 0, -753, -1515], "mean_distance_from_Mg_to_its_1_nearest_O_Å": [1.701, 1.709, 1.717, 1.737, 1.746], "mean_distance_from_O_to_its_2_nearest_C_Å": [1.388, 1.399, 1.411, 1.417, 1.421]}, "charge_-1": {"plane": ["(0 1 0)", "(0 1 0)", null, "(0 0 1)", "(0 0 1)"], "change_in_formation_energy_meV": [746, 389, 0, -847, -1699], "mean_distance_from_Mg_to_its_1_nearest_O_Å": [1.725, 1.734, 1.743, 1.753, 1.764], "mean_distance_from_O_to_its_2_nearest_C_Å": [1.389, 1.401, 1.413, 1.417, 1.422]}, "charge_-2": {"plane": ["(0 1 0)", "(0 1 0)", null, "(0 0 1)", "(0 0 1)"], "change_in_formation_energy_meV": [422, 228, 0, -1032, -2060], "mean_distance_from_Mg_to_its_1_nearest_O_Å": [1.707, 1.711, 1.715, 1.727, 1.738], "mean_distance_from_O_to_its_2_nearest_C_Å": [1.346, 1.355, 1.364, 1.369, 1.374]}, "(0/-1)_above_the_valence_band_eV": [2.002, 2.098, 2.184, 2.09, 2.0], "(-1/-2)_above_the_valence_band_eV": [3.635, 3.799, 3.959, 3.774, 3.599]}, "uniaxial_stress_along_[1 1 0]_unless_another_is_named": {"strain_%": [-1.0, 0.0, 1.0], "stress_GPa": [-12.67, 0.0, 11.93], "volume_change_per_unit_strain": 0.87, "band_gap_eV": [5.247, 5.328, 5.13], "rise_of_the_valence_top_beyond_its_mean_slope_meV": [52, 0, 63], "what_spin–orbit_coupling_would_add_to_that_rise_meV": [-4, 0, -4], "charge_0": {"direction": ["[1 0 1]", null, "[1 1 0]"], "change_in_formation_energy_meV": [189, 0, -454], "mean_distance_from_Mg_to_its_1_nearest_O_Å": [1.714, 1.717, 1.732], "mean_distance_from_O_to_its_2_nearest_C_Å": [1.409, 1.411, 1.416]}, "charge_-1": {"direction": ["[1 0 1]", null, "[1 1 0]"], "change_in_formation_energy_meV": [158, 0, -498], "mean_distance_from_Mg_to_its_1_nearest_O_Å": [1.739, 1.743, 1.748], "mean_distance_from_O_to_its_2_nearest_C_Å": [1.411, 1.413, 1.416]}, "charge_-2": {"direction": ["[1 0 1]", null, "[1 1 0]"], "change_in_formation_energy_meV": [40, 0, -600], "mean_distance_from_Mg_to_its_1_nearest_O_Å": [1.716, 1.715, 1.719], "mean_distance_from_O_to_its_2_nearest_C_Å": [1.363, 1.364, 1.367]}, "(0/-1)_above_the_valence_band_eV": [2.153, 2.184, 2.14], "(-1/-2)_above_the_valence_band_eV": [3.841, 3.959, 3.857]}}, "run_times": ["r²SCAN relaxation and search for lower states of the perfect supercell, in the DFT code (256 atoms): 198 s on 8 vCPUs (AMD EPYC).", "r²SCAN relaxation, in the DFT code, 2 runs (256 atoms): 165 to 186 s each on 8 vCPUs (AMD EPYC 9755).", "HSE06 relaxation and search for lower states of the perfect supercell, in the DFT code (256 atoms): 982 s on 8 vCPUs (AMD EPYC).", "HSE06 relaxation, in the DFT code, 2 runs (256 atoms): 15 to 26 s each on one H100.", "HSE06 relaxation and search for lower states, in the DFT code, 4 runs (256 atoms): 28 to 40 s each on one H100.", "HSE06 relaxations and searches for lower states under strain of the perfect supercell, in the DFT code, 4 runs (256 atoms): 34 to 77 s each on one H200.", "HSE06 relaxations and searches for lower states under strain of the perfect supercell, in the DFT code (256 atoms): 67 s on one H100.", "HSE06 relaxations and searches for lower states under strain, in the DFT code, 3 runs (256 atoms): 183 to 253 s each on one H100.", "DD-r²SCAN relaxation and search for lower states of the perfect supercell, in the DFT code (256 atoms): 31 s on one H200.", "DD-r²SCAN relaxation and search for lower states, in the DFT code, 3 runs (256 atoms): 35 to 42 s each on one H100.", "r²SCAN relaxation and search for lower states, in the DFT code, 3 runs (256 atoms): 166 to 271 s each on 8 vCPUs (AMD EPYC 9755)."]}